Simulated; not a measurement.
{"property": "segregation of a dopant, solute or vacancy to a planar fault", "host": "Mo", "host_structure": "bcc", "fault": "coherent twin boundary on (1 1 2)", "guest": "Y on a site of Mo", "series": ["Guests on sites of Mo at the coherent twin boundary on (1 1 2) in bcc Mo"], "definition": "A segregation energy is that of the cell with the guest at a site, less that with it at the reference, 9.0 Å from the fault's middle. A negative one means that the fault binds the guest. The crystal is mirrored across the boundary.", "method": "r²SCAN, with plane waves and PAW, in a fixed periodic cell of 168 sites, in which the faults lie 18 Å apart and the guest 8.9 Å from its images. The learned potential PET-MAD, which knows no charge, relaxed 15 starts, with the guest or its neighbours pushed off each site. r²SCAN relaxed every atom, from each ideal site, keeping each start's symmetry, with each grain's centre held sideways, and also the joint centre of the two twin planes. The plane waves faded out smoothly about a cutoff of 450 eV, with Gaussian smearing of 0.2 eV, and energies are taken to zero width. It was relaxed on 4×4×1 k-points, and its energy is on 7×7×2. The DFT code's search for lower electronic states ran on each final structure, on the coarser mesh, and included magnetic ones. PBEsol and RPBE repeated the main sites as single points on r²SCAN's structures, at 300 and 300 eV. The structures were scaled by 0.993 for PBEsol and 1.008 for RPBE, which brings the pure host to that functional's own volume. There is no spin–orbit coupling, and no vibration or temperature. Neighbours are listed out to 3.33 Å, or to 1.22 times the nearest one's distance if that is more.", "known_errors": "These segregation energies haven't been checked against measurements. Wider or longer cells, or denser k-meshes, moved the energies of ten substitutional solutes in nonmagnetic elemental metals by 0.005 eV (5%) on average, and at most by 0.02. Larger cells weren't tried in compounds. A search with three times the starts and no symmetry changed one of 13 cases drawn at random, none of them an interstitial, by over 0.01 eV. That was Ni in TiN, by 0.06, which can leave its site in several directions. A metal's expansion is an estimate, corrected by the finer mesh's stress and a guessed stiffness, and can differ by 0.05 Å from its relaxed structure's.", "segregation_energy_on_the_site_nearest_the_fault's_middle_eV": {"r2SCAN": -0.199, "PBEsol": -0.142, "RPBE": -0.181}, "agreement": "The methods agree on the sign. They span 0.057, or 33% of their mean size.", "lowest_site_near_the_fault": {"height_ang": -1.36, "segregation_energy_eV": {"r2SCAN": -0.227, "PBEsol": -0.159, "RPBE": -0.181}}, "sites": [{"height_ang": 0.0, "segregation_energy_eV": {"r2SCAN": -0.199, "PBEsol": -0.142, "RPBE": -0.181}, "r2SCAN": {"without_the_guest": {"neighbours_ang": "2 Mo at 2.729, 2 Mo at 2.762, 4 Mo at 2.767, 4 Mo at 3.171, 2 Mo at 3.186", "bader_charge_e": 0.0}, "neighbours_ang": "1 Mo at 2.839, 2 Mo at 2.845, 4 Mo at 2.868, 1 Mo at 2.875, 4 Mo at 3.193, 2 Mo at 3.241", "move_off_the_site_ang": 0.02, "bader_charge_e": 1.29, "segregation_on_the_coarser_mesh_eV": -0.218}}, {"height_ang": -1.36, "segregation_energy_eV": {"r2SCAN": -0.227, "PBEsol": -0.159, "RPBE": -0.181}, "r2SCAN": {"without_the_guest": {"neighbours_ang": "1 Mo at 2.698, 3 Mo at 2.711, 2 Mo at 2.729, 2 Mo at 2.767, 1 Mo at 3.130, 2 Mo at 3.143, 2 Mo at 3.171", "bader_charge_e": -0.02}, "neighbours_ang": "1 Mo at 2.764, 1 Mo at 2.813, 2 Mo at 2.825, 1 Mo at 2.880, 2 Mo at 2.886, 1 Mo at 2.895, 2 Mo at 3.147, 1 Mo at 3.201, 2 Mo at 3.239", "move_off_the_site_ang": 0.13, "bader_charge_e": 1.26, "segregation_on_the_coarser_mesh_eV": -0.241}}, {"height_ang": -2.61, "segregation_energy_eV": {"r2SCAN": 0.08}, "r2SCAN": {"without_the_guest": {"neighbours_ang": "2 Mo at 2.711, 1 Mo at 2.719, 2 Mo at 2.729, 2 Mo at 2.734, 1 Mo at 2.762, 4 Mo at 3.143, 1 Mo at 3.150, 1 Mo at 3.186", "bader_charge_e": 0.01}, "neighbours_ang": "2 Mo at 2.797, 1 Mo at 2.802, 1 Mo at 2.810, 1 Mo at 2.829, 2 Mo at 2.837, 1 Mo at 2.852, 4 Mo at 3.181, 2 Mo at 3.213", "move_off_the_site_ang": 0.03, "bader_charge_e": 1.24, "segregation_on_the_coarser_mesh_eV": 0.069}}, {"height_ang": -7.75, "segregation_energy_eV": {"r2SCAN": 0.002}, "r2SCAN": {"without_the_guest": {"neighbours_ang": "7 Mo at 2.728, 1 Mo at 2.735, 6 Mo at 3.150", "bader_charge_e": 0.0}, "neighbours_ang": "2 Mo at 2.807, 4 Mo at 2.817, 2 Mo at 2.825, 6 Mo at 3.188", "move_off_the_site_ang": 0.0, "bader_charge_e": 1.24, "segregation_on_the_coarser_mesh_eV": -0.003}}, {"height_ang": -9.04, "role": "the reference", "stands_at_eV": 0.0, "r2SCAN": {"without_the_guest": {"neighbours_ang": "8 Mo at 2.728, 6 Mo at 3.150", "bader_charge_e": 0.0}, "neighbours_ang": "2 Mo at 2.807, 6 Mo at 2.819, 6 Mo at 3.188", "move_off_the_site_ang": 0.0, "bader_charge_e": 1.24}}], "relaxation_volume_at_the_reference_from_the_cell's_pressure_r2SCAN_ang3": 7.8, "clean_fault_r2SCAN": {"energy_mJ_per_m2": 637, "expansion_along_the_normal_ang": 0.07, "volume_for_each_site_ang3": 15.7}, "perfect_crystal_r2SCAN": {"space_group": "Im-3m (229)", "unstrained_cell_to_which_the_indices_refer": {"a_ang": 3.151, "b_ang": 3.151, "c_ang": 3.151, "alpha": 90.0, "beta": 90.0, "gamma": 90.0}, "bulk_modulus_at_fixed_shape_and_sites_GPa": 272}, "structures_r2SCAN": {"about": "The atoms are those nearest the guest, in Å from it, with z along the fault's normal.", "cell_ang": [[0.0, -8.912, 0.0], [8.186, 4.456, 0.0], [0.0, 0.0, 36.151]], "at_a_height_of_0.0_ang": ["Y 0.000 0.000 0.000", "Mo -2.839 0.000 0.000", "Mo -0.903 0.000 -2.698", "Mo -0.903 0.000 2.698", "Mo 0.981 -2.295 -1.413", "Mo 0.981 -2.295 1.413", "Mo 0.981 2.295 -1.413", "Mo 0.981 2.295 1.413", "Mo 2.875 0.000 0.000", "Mo -1.807 2.241 -1.380", "Mo -1.807 2.241 1.380", "Mo -1.807 -2.241 -1.380", "Mo -1.807 -2.241 1.380", "Mo 1.853 0.000 -2.659", "Mo 1.853 0.000 2.659", "Mo 0.013 4.456 0.000", "Mo -3.630 0.000 -2.631", "Mo -3.630 0.000 2.631", "Mo 3.677 -2.218 -1.376", "Mo 3.677 -2.218 1.376", "Mo 3.677 2.218 -1.376", "Mo 3.677 2.218 1.376", "Mo 0.043 -2.237 -3.928", "Mo 0.043 -2.237 3.928", "Mo 0.043 2.237 -3.928", "Mo 0.043 2.237 3.928"], "at_the_reference": ["Y 0.000 0.000 0.000", "Mo 2.807 0.000 -0.005", "Mo -2.807 0.000 0.005", "Mo -0.935 2.301 1.331", "Mo 0.935 2.301 -1.331", "Mo -0.935 -2.301 1.331", "Mo 0.935 -2.301 -1.331", "Mo -0.936 0.000 -2.661", "Mo 0.936 0.000 2.661", "Mo -1.844 2.246 -1.308", "Mo 1.844 2.246 1.308", "Mo -1.844 -2.246 -1.308", "Mo 1.844 -2.246 1.308", "Mo -1.828 0.000 2.614", "Mo 1.828 0.000 -2.614", "Mo 0.000 -4.456 0.000", "Mo -3.634 -2.226 1.304", "Mo 3.634 2.226 -1.304", "Mo -3.634 2.226 1.304", "Mo 3.634 -2.226 -1.304", "Mo 3.654 0.000 2.589", "Mo -3.654 0.000 -2.589", "Mo 0.007 2.237 3.888", "Mo -0.007 2.237 -3.888", "Mo 0.007 -2.237 3.888", "Mo -0.007 -2.237 -3.888"]}, "run_times": ["r²SCAN relaxation of the perfect crystal, in the DFT code (1 atoms): 13 s on 8 vCPUs (AMD EPYC).", "a search of a boundary's structures on the learned potential PET-MAD (28 atoms): 36 s on 16 vCPUs (Intel Xeon).", "r²SCAN relaxation of a fault, with single points of it and of the perfect crystal, in the DFT code, in which at least one calculation stopped for want of memory (28 atoms): 1,728 s on 16 vCPUs (AMD EPYC).", "a search of a guest's sites and forms on the learned potential PET-MAD (168 atoms): 41 s on 16 vCPUs (Intel Xeon).", "r²SCAN runs of the wide cell without a guest, in the DFT code, 2 runs (168 atoms): 216 to 1,948 s each on 16 vCPUs (AMD EPYC).", "r²SCAN relaxation and single point of a guest at one site, in the DFT code, 5 runs (168 atoms): 1,432 to 2,811 s each on 32 vCPUs (AMD EPYC, Intel Xeon).", "PBEsol search for the perfect crystal's volume, in the DFT code (1 atoms): 5 s on 8 vCPUs (AMD EPYC).", "PBEsol single points on r²SCAN's structures, in the DFT code, 3 runs (168 atoms): 1,068 to 1,159 s each on 16 vCPUs (AMD EPYC).", "RPBE search for the perfect crystal's volume, in the DFT code (1 atoms): 6 s on 8 vCPUs (AMD EPYC).", "RPBE single points on r²SCAN's structures, in the DFT code, 3 runs (168 atoms): 1,535 to 2,018 s each on 16 vCPUs (Intel Xeon)."]}